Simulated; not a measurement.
{"formula": "CsAtCl6", "space_group": "R-3m", "property": "effective masses", "method": {"name": "r²SCAN+rVV10 without spin–orbit coupling or phonons, as the bare bands' conductivity masses, averaged over each edge's carriers at 300 K", "program": "The DFT code and BoltzTraP2 26.3.1"}, "notes": ["A carrier's mass is the harmonic mean over directions.", "The distance to the next band is the least at one k-point, among the states within 0.1 eV of the edge.", "Spin–orbit coupling on its heavy atoms can change the masses markedly.", "Coordinates of k are in the reciprocal axes of the conventional cell.", "The remaining notes are on the crystal's structure and ground state.", "Nearly all the compounds of At from which the hull is built are copies of like elements' compounds, so a missing competing phase is likelier than usual.", "Spin–orbit coupling, left out unless a result names it, is strong in At. In our r²SCAN tests it raised four astatides' formation energies by 0.2 eV per At atom, lowered KAtF₄'s by as much, and narrowed the astatides' gaps by up to 0.9 eV.", "The gap of a halide in r²SCAN+rVV10 is typically 25 to 35% too narrow, by our tests.", "With spin–orbit coupling a gap in r²SCAN+rVV10 is usually too narrow, so it needn't be nearer the real one than the gap without."], "caution": "Some of these results are doubtful; see the notes after them.", "structure": {"cell": {"a": 9.91, "c": 8.994}, "sites": [["Cs", "3a", 0, 0, 0], ["At", "3b", 0, 0, 0.5], ["Cl", "18h", 0.1194, 0.8806, 0.6679]], "relaxed_in": "r²SCAN+rVV10", "starting_structure": "a guess, made by putting other elements into another crystal's structure, with its cell estimated from like compounds, by learned potentials and a fit to DFT's volumes"}, "values": {"electron_mass_mₑ": 1.1, "electron_masses_by_direction_mₑ": {"in the ab plane": 1.5, "along c": 0.68}, "electron_density_of_states_mass_mₑ": 4.8, "effective_density_of_conduction_states_at_300_K_per_cm3": 2.6e+20, "conduction_bottom_at": "zone-boundary point k = (0.5, 0, 0.5)", "distance_to_the_next_conduction_band_eV": 0.0, "hole_mass_mₑ": 1.8, "hole_masses_by_direction_mₑ": {"in the ab plane": 1.4, "along c": 4.9}, "hole_density_of_states_mass_mₑ": 2.1, "effective_density_of_valence_states_at_300_K_per_cm3": 7.6e+19, "valence_top_at": "Γ", "distance_to_the_next_valence_band_eV": 0.21}, "ground_state": {"method": "r²SCAN+rVV10", "program": "dft", "energy_above_hull_meV_per_atom": 0, "magnetic_order": "none"}, "notes_on_the_results": {"notes": ["HSE06 puts the valence top near k = (0.01, 0.04, 0.78), so the holes' masses may differ from these."], "on_the_method": {"known_error": "Spin–orbit coupling takes much of this crystal's gap, so these masses can be far off, which our tests don't cover."}}, "run_times": {"this_property": ["r²SCAN+rVV10 single point with band energies, 2 runs (8 atoms, 54 k-points): 9 s (bands at 38 k-points) and 12 s (bands at 53 k-points) on 4 vCPUs (AMD EPYC).", "r²SCAN+rVV10 single point with band energies, 4 runs (8 atoms, 54 k-points): from 15 s (bands at 261 k-points) to 24 s (bands at 227 k-points) on 16 vCPUs (Intel Xeon), summing to 81 s.", "BoltzTraP2, band interpolation and Boltzmann transport (8 atoms, 7 bands, 539 irreducible k-points): 17 s on 4 vCPUs (Intel Xeon).", "Together these used 24 vCPU-minutes."]}}